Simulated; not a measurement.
{"formula": "Li3Pt2As", "space_group": "I4_1/amd", "property": "orbital make-up of the electronic states", "method": {"name": "r²SCAN, with Löwdin's projections of the states", "program": "our DFT code", "known_error": "In our tests on 61 crystals, our DFT code and VASP agreed within 0.05 eV on a centre and 1 point on a share nine times in ten, but another choice of orbitals often changes a share by 10 to 60% of itself, and typically moves a centre by 0.1 eV, or by 0.3 for an early metal's d and 0.7 for a metal's p."}, "notes": ["Our DFT code projects the states on free atoms' orbitals, made orthogonal by Löwdin's method, and our own script averages over energy, so counts and shares are approximate.", "A shell's centre is the mean energy of the middle 80% of its filled states, over all its element's atoms, and its marks are the means around their 10% and 90% points. Its count includes its share of the bonds, so a formally empty shell has one too.", "Energies are from the Fermi level, and states are counted down to −12 eV, or −17 for As 4s and As 4p. A shell may have gaps between its marks, so its centre is a mean and needn't be a level. Weight in a distant band can pull a mark far out, and the centre too.", "Densities of states are of both spins, and are converged to about 5%, except beside narrow peaks and in dips. Those at the Fermi level are averaged over about 0.1 eV, so beside a steep edge they take in its tail.", "These states are calculated without spin–orbit coupling, which would split Pt 5d."], "caution": "Some of these results are doubtful; see the notes after them.", "structure": {"origin_choice": 2, "cell": {"a": 3.917, "c": 21.072}, "sites": [["Li", "4a", 0, 0.75, 0.125], ["Li", "8e", 0, 0.25, 0.0401], ["Pt", "8e", 0, 0.25, 0.2046], ["As", "4b", 0, 0.25, 0.375]], "relaxed_in": "r²SCAN", "starting_structure": "a guess, made by putting other elements into another crystal's structure, and relaxing or resizing it with learned potentials"}, "values": {"filled_shells": {"Pt 5d": {"electrons_per_atom": 9.1, "centre_eV": -3.25, "lower_mark_eV": -5.0, "upper_mark_eV": -1.9}, "As 4s": {"electrons_per_atom": 1.7, "centre_eV": -11.61, "lower_mark_eV": -12.4, "upper_mark_eV": -4.8}, "As 4p": {"electrons_per_atom": 4.0, "centre_eV": -3.98, "lower_mark_eV": -6.3, "upper_mark_eV": -0.6}}, "states_at_the_fermi_level_per_eV_per_atom": 0.24, "mean_states_per_eV_per_atom_in_ranges_from_the_fermi_level": {"−1.5 to 0 eV": 0.28, "−0.3 to 0 eV": 0.3, "0 to 0.3 eV": 0.21, "0 to 1.5 eV": 0.2}, "shares_at_the_fermi_level_percent": {"As 4p": 36, "Pt 5d": 23, "As 4s": 1, "the rest": 40}, "states_at_the_fermi_level_per_eV_per_atom_of_its_element": {"Pt 5d": 0.16, "As 4s": 0.02, "As 4p": 0.53}}, "ground_state": {"method": "r²SCAN", "program": "our DFT code", "energy_above_hull_meV_per_atom": 0, "magnetic_order": "none"}, "notes_on_the_results": {"notes": ["Within 1.5 eV of the Fermi level the density of states, per eV and atom and averaged over about 0.1 eV, is highest (0.34) at −0.35 eV. Within 1.5 eV of the Fermi level it is lowest (0.13) at +0.45 eV.", "The rest of the states lies in shells that aren't named, such as most elements' outer s, or in no orbital, as between the atoms. At the Fermi level it is so large that the named shells are a poor description. Most metals' empty p shells aren't projected on, so their neighbours' counts and shares take in part of that weight."]}, "run_times": {"this_property": ["Our DFT code, r²SCAN single point with density of states (12 atoms, 9×9×9 k-mesh, 17×17×17 k-mesh for the density of states): 16 s on 16 vCPUs (AMD EPYC)."]}}